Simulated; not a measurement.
{"material": "Pnnm Bi₂O₂S(021) on P-3m1 AgBiS₂(0001)", "family": "junctions of semiconductors and insulators", "design": {"substrate": "AgBiS2", "film": "Bi2O2S", "fit": 1}, "method": "Our DFT code. r²SCAN+rVV10 with PAW at 480 eV and a dipole correction, on two stoichiometric slabs that meet at one interface, in vacuum. A metal's slab is about 12 Å thick, and another's about 18 to 22 Å, or less in the densest crystals. The learned potential PET-MAD, with D3, thins the strained film, relaxes each slab's far face, and searches the placings of a few stored endings. It moves a magnetic metal, and some other magnets, only as a whole, and those thin as a usual metal does. For up to three pairs of endings, DFT then relaxes up to 6 Å on each side of the interface, with the rest of the film rigid, and the same atoms of each slab alone. The values are those of the pair with the highest work of separation less the cost of its two cuts, which is the potential's less what the bare slabs gain in DFT. Band edges are the unstrained bulk crystals' in HSE06, plus spin–orbit shifts from r²SCAN in VASP where an element is as heavy as Cu (in a magnet, only with Se, Br, Te or I). They are lined up by the atoms' potentials in each slab's middle, and followed to the interface along any field there. Where a metal's carriers enter r²SCAN's own bands, they are read just behind the relaxed atoms. The crystals were relaxed once beforehand in VASP's r²SCAN+rVV10, and PET-MAD ranked their faces.", "check_against_measurements": {"summary": "The valence offsets were compared with published measurements on 103 pairs, whatever face was measured, and the conduction offsets on 40, many of them derived from measured gaps. They were 0.91 and 0.93 eV off (root mean square). Half of the valence offsets were within 0.38 eV, but 19 missed by over 1 eV, and the worst by 3.9 eV. Sorted afterwards, those with a face that is said to be made neutral by a partly filled plane, or with a warning of a field, did no better than predicting no change, and those with a gap of over 6 eV were about 1.2 eV off. The work and the dipole are unchecked. About a fifth of the library was added after this comparison: most of its magnets, ordered alloys and semimetals, every crystal of over 24 atoms, and those with Pr, Nd or a noble gas.", "properties": {"valence offset": {"bar": "missed, with a mean error in a change of 0.92 eV, against a bar of 0.35 and 1.76 for predicting no change", "least_change_taken_as_resolved": "0.95 eV"}, "conduction offset": {"bar": "missed, with a mean error in a change of 0.70 eV, against a bar of 0.35 and 1.42 for predicting no change", "least_change_taken_as_resolved": "0.95 eV"}}}, "no_result": "The band edges of bulk AgBiS₂ couldn't be calculated, so no DFT was run on the interface. The electrons did not reach self-consistency.", "run_times": ["r²SCAN+rVV10 potentials and edges of a bulk crystal in our DFT code, 2 runs (10 to 12 atoms): 5 s each on 16 vCPUs (AMD EPYC).", "HSE06 band edges of a bulk crystal in our DFT code, 2 runs (10 to 12 atoms): 12 to 21 s each on 16 vCPUs (AMD EPYC, Intel Xeon).", "structure search with the learned potential PET-MAD and D3 (166 atoms): 451 s on 16 vCPUs (AMD EPYC)."]}